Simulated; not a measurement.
{"series": "The Σ41 (443)[1-10] symmetric tilt boundary in CsCl type crystals", "what_changes": "the crystal", "about": "These values are gathered from the members' own records, and the series may have further members that aren't given here. A pair of members is compared in the methods that have both. The methods disagree on it if two put it in opposite orders, each by more than any stated margin, and it's otherwise too close to tell if one is within that margin. Signs are counted likewise. A percentage is null where the mean size is within the margin. Agreement between methods doesn't show that they're right.", "quantities": [{"quantity": "the boundary's energy, in J/m²", "methods_and_checks": [{"for": ["CoAl"], "about": "DFT at 0 K in the DFT code, on the lowest form that a search with potentials found, but for any that was set aside. The boundary has the crystal's own composition. The parted faces keep the boundary's repeat, with no larger reconstruction, and may keep part of the boundary. A larger repeat or a further search may find a weaker cut. Our energies of conducting compounds' boundaries have no lab check, as we found no usable measurement."}, {"for": ["IrAl"], "about": "DFT at 0 K in the DFT code, on the lowest form that a search with potentials found, but for any that was set aside. r²SCAN relaxed it, and PBEsol and RPBE are single points, scaled to their own bulk volumes. The boundary has the crystal's own composition. The parted faces keep the boundary's repeat, or a small multiple of it, with no larger reconstruction, and may keep part of the boundary. A larger repeat or a further search may find a weaker cut. Our energies of conducting compounds' boundaries have no lab check, as we found no usable measurement."}, {"for": ["NiAl", "RhAl", "RuAl"], "about": "DFT at 0 K in the DFT code, on the lowest form that a search with potentials found, but for any that was set aside. r²SCAN relaxed it, and PBEsol and RPBE are single points, scaled to their own bulk volumes. The boundary has the crystal's own composition. The parted faces keep the boundary's repeat, with no larger reconstruction, and may keep part of the boundary. A larger repeat or a further search may find a weaker cut. Our energies of conducting compounds' boundaries have no lab check, as we found no usable measurement."}], "members": [{"member": "CoAl"}, {"member": "IrAl", "note": "The grains are distorted even in their middles (an atom's neighbours lie up to 0.22 Å from their places), so the two boundaries interact. ", "r²SCAN": 1.475, "PBEsol": 1.416, "RPBE": 1.242}, {"member": "NiAl", "r²SCAN": 0.971, "PBEsol": 0.884, "RPBE": 0.797}, {"member": "RhAl", "note": "Few or none of the search's random starts led straight to this form, so a lower one may well exist.", "r²SCAN": 1.682, "PBEsol": 1.619, "RPBE": 1.426}, {"member": "RuAl", "r²SCAN": 1.522, "PBEsol": 1.496, "RPBE": 1.34}]}, {"quantity": "the work of separation, in J/m²", "methods_and_checks": [{"for": ["CoAl"], "about": "DFT at 0 K in the DFT code, on the lowest form that a search with potentials found, but for any that was set aside. The boundary has the crystal's own composition. The parted faces keep the boundary's repeat, with no larger reconstruction, and may keep part of the boundary. A larger repeat or a further search may find a weaker cut. Our energies of conducting compounds' boundaries have no lab check, as we found no usable measurement."}, {"for": ["IrAl"], "about": "DFT at 0 K in the DFT code, on the lowest form that a search with potentials found, but for any that was set aside. r²SCAN relaxed it, and PBEsol and RPBE are single points, scaled to their own bulk volumes. The boundary has the crystal's own composition. The parted faces keep the boundary's repeat, or a small multiple of it, with no larger reconstruction, and may keep part of the boundary. A larger repeat or a further search may find a weaker cut. Our energies of conducting compounds' boundaries have no lab check, as we found no usable measurement."}, {"for": ["NiAl", "RhAl", "RuAl"], "about": "DFT at 0 K in the DFT code, on the lowest form that a search with potentials found, but for any that was set aside. r²SCAN relaxed it, and PBEsol and RPBE are single points, scaled to their own bulk volumes. The boundary has the crystal's own composition. The parted faces keep the boundary's repeat, with no larger reconstruction, and may keep part of the boundary. A larger repeat or a further search may find a weaker cut. Our energies of conducting compounds' boundaries have no lab check, as we found no usable measurement."}], "members": [{"member": "CoAl"}, {"member": "IrAl", "note": "The grains are distorted even in their middles (an atom's neighbours lie up to 0.22 Å from their places), so the two boundaries interact. ", "r²SCAN": 3.45, "PBEsol": 3.65, "RPBE": 2.83}, {"member": "NiAl", "r²SCAN": 3.34, "PBEsol": 3.51, "RPBE": 2.72}, {"member": "RhAl", "note": "Few or none of the search's random starts led straight to this form, so a lower one may well exist.", "r²SCAN": 3.12, "PBEsol": 3.34, "RPBE": 2.53}, {"member": "RuAl", "r²SCAN": 4.23, "PBEsol": 4.57, "RPBE": 3.64}]}, {"quantity": "the excess volume, in Å³/Å²", "methods_and_checks": [{"for": ["CoAl"], "about": "DFT at 0 K in the DFT code, on the lowest form that a search with potentials found, but for any that was set aside. The boundary has the crystal's own composition. The parted faces keep the boundary's repeat, with no larger reconstruction, and may keep part of the boundary. A larger repeat or a further search may find a weaker cut. Our energies of conducting compounds' boundaries have no lab check, as we found no usable measurement."}, {"for": ["IrAl"], "about": "DFT at 0 K in the DFT code, on the lowest form that a search with potentials found, but for any that was set aside. r²SCAN relaxed it, and PBEsol and RPBE are single points, scaled to their own bulk volumes. The boundary has the crystal's own composition. The parted faces keep the boundary's repeat, or a small multiple of it, with no larger reconstruction, and may keep part of the boundary. A larger repeat or a further search may find a weaker cut. Our energies of conducting compounds' boundaries have no lab check, as we found no usable measurement."}, {"for": ["NiAl", "RhAl", "RuAl"], "about": "DFT at 0 K in the DFT code, on the lowest form that a search with potentials found, but for any that was set aside. r²SCAN relaxed it, and PBEsol and RPBE are single points, scaled to their own bulk volumes. The boundary has the crystal's own composition. The parted faces keep the boundary's repeat, with no larger reconstruction, and may keep part of the boundary. A larger repeat or a further search may find a weaker cut. Our energies of conducting compounds' boundaries have no lab check, as we found no usable measurement."}], "members": [{"member": "CoAl"}, {"member": "IrAl", "note": "The grains are distorted even in their middles (an atom's neighbours lie up to 0.22 Å from their places), so the two boundaries interact. ", "r²SCAN": 0.53}, {"member": "NiAl", "r²SCAN": 0.33}, {"member": "RhAl", "note": "Few or none of the search's random starts led straight to this form, so a lower one may well exist.", "r²SCAN": 0.51}, {"member": "RuAl", "r²SCAN": 0.32}]}]}